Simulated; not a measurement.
{"formula": "K8TiP4", "space_group": "Fd-3m", "property": "Bader charges", "method": {"name": "r²SCAN+rVV10, with Bader's analysis of the density", "program": "our DFT code", "known_error": "In our tests on over 100 crystals, our DFT code's and VASP's mean charges of an element differed by 0.01 e in the median, and by about 0.3 e at most, in perchlorates, where our DFT code's match a calculation with all the electrons."}, "notes": ["A Bader charge is not an oxidation state: in a salt it's usually smaller, and in an alloy it also counts how the atoms share the space.", "Our own script averages the atoms' charges, and gives any maximum of the density on a bond between two like atoms of a non-metal or metalloid to those atoms."], "caution": "The crystal's structure or ground state is in some doubt; see the notes after the results.", "values": {"mean_charges_e": {"K": 0.73, "Ti": 1.53, "P": -1.83}, "mean_basin_volumes_Å3": {"K": 23.6, "Ti": 11.6, "P": 46.6}}, "structure": {"origin_choice": 2, "cell": {"a": 14.887}, "sites": [["K", "16c", 0, 0, 0], ["K", "48f", 0.4023, 0.125, 0.125], ["Ti", "8a", 0.125, 0.125, 0.125], ["P", "32e", 0.2208, 0.2208, 0.2208]], "relaxed_in": "r²SCAN+rVV10", "starting_structure": "a guess, made by putting other elements into another crystal's structure, and relaxing or resizing it with learned potentials"}, "ground_state": {"method": "r²SCAN+rVV10", "program": "our DFT code", "energy_above_hull_meV_per_atom": 0, "magnetic_order": "none"}, "notes_on_the_results": {"notes": ["The basins leave out 6% of the cell, where the density is under 0.001 electrons per bohr³.", "The remaining notes are on the crystal's structure and ground state.", "At its size, the gap in r²SCAN+rVV10 is typically 20 to 40% too narrow, by our tests, and can be under half the real one."]}, "run_times": {"this_property": ["Our DFT code, r²SCAN+rVV10 single point with Bader charges (26 atoms, 4×4×4 k-mesh): 21 s on 16 vCPUs (Intel Xeon)."]}}